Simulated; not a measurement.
{"formula": "Ta6C5", "space_group": "P3_112", "property": "Bader charges", "method": {"name": "r²SCAN, with Bader's analysis of the density", "program": "our DFT code", "known_error": "In our tests on over 100 crystals, our DFT code's and VASP's mean charges of an element differed by 0.01 e in the median, and by about 0.3 e at most, in perchlorates, where our DFT code's match a calculation with all the electrons."}, "notes": ["Sites are numbered by element in the order of the structure's list, and are given only where an element's atoms differ by 0.05 e or more.", "A Bader charge is not an oxidation state: in a salt it's usually smaller, and in an alloy it also counts how the atoms share the space.", "Our own script averages the atoms' charges, and gives any maximum of the density on a bond between two like atoms of a non-metal or metalloid to those atoms.", "Electrons between the atoms, as in an electride, count as an atom's unless the density has a maximum there.", "The values leave out spin–orbit coupling."], "values": {"mean_charges_e": {"Ta": 1.69, "C": -2.03}, "charges_of_unlike_sites_e": {"Ta1": 1.66, "Ta2": 1.74, "Ta3": 1.67, "C1": -2.0, "C2": -2.0, "C3": -2.0, "C4": -2.07, "C5": -2.07}, "mean_basin_volumes_Å3": {"Ta": 12.5, "C": 11.4}}, "structure": {"cell": {"a": 5.452, "c": 15.368}, "sites": [["Ta", "6c", 0.0962, 0.2077, 0.9174], ["Ta", "6c", 0.0943, 0.5408, 0.2542], ["Ta", "6c", 0.4429, 0.205, 0.7496], ["C", "3a", 0.11, 0.89, "1/3"], ["C", "3a", 0.4438, 0.5562, "1/3"], ["C", "3a", 0.7772, 0.2228, "1/3"], ["C", "3b", 0.1137, 0.8863, "5/6"], ["C", "3b", 0.778, 0.222, "5/6"]], "relaxed_in": "r²SCAN", "starting_structure": "a guess, made by putting other elements into another crystal's structure, and relaxing or resizing it with learned potentials"}, "ground_state": {"method": "r²SCAN", "program": "our DFT code", "energy_above_hull_meV_per_atom": 0, "magnetic_order": "none"}, "run_times": {"this_property": ["Our DFT code, r²SCAN single point with Bader charges (33 atoms, 294 k-points): 56 s on 16 vCPUs (AMD EPYC)."]}}